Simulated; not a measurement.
{"series": "Adsorption of aniline on β-Si₃N₄(0001), beyond DFT", "what_changes": "how the surface is ended", "about": "These values are gathered from the members' own records, and the series may have further members that aren't given here. A pair of members is compared in the methods that have both. The methods disagree on it if two put it in opposite orders, each by more than any stated margin, and it's otherwise too close to tell if one is within that margin. Signs are counted likewise. A percentage is null where the mean size is within the margin. Agreement between methods doesn't show that they're right.", "quantities": [{"quantity": "adsorption energy, in eV", "methods_and_checks": ["Plane-wave PAW DFT, with one adsorbate in a periodic slab's cell. A learned potential proposed the poses, r²SCAN+rVV10 relaxed the best, and the other functionals took its lowest structure, which they relaxed again on metals and left as it was elsewhere, so another form may be lower in them. Each value is for the lowest structure found in which the adsorbate stays whole, counted from the clean slab and the free adsorbate, and is negative for binding. A member that reacted in every start, or in effect in its lowest structure, is missing. Reactions weren't searched for and no barrier was calculated, so a member with no remark on a lower product may be only metastable too. Members can also differ in their cell, as each one's coverage shows, and unlike surfaces in their slab's thickness and in how fully they're ended. The methods beyond DFT are single points on r²SCAN+rVV10's structures. The RPA takes the whole slab and PBEsol's orbitals, and rSE adds renormalised single excitations. A CCSD(T)-corrected value is RPA+rSE's on the slab, or failing that r²SCAN+rVV10's, plus CCSD(T)'s difference from it on a capped cluster."], "members": [{"member": "bare β-Si₃N₄(0001)", "note": "0.7 per nm²; C bonded to the surface's Si at 1.84 Å; counted from a metastable form of the clean slab; in r²SCAN+rVV10 its class is unchecked against measurements; in CCSD(T) its class is unchecked against measurements; a value beyond DFT has a doubt", "CCSD(T)-corrected": -4.31, "RPA+rSE": -4.17, "RPA": -4.18, "r²SCAN+rVV10": -4.16, "rev-vdW-DF2": -3.81, "RPBE-D3": -3.33, "HSE06-D3": -4.73, "ωB97M-V": -4.51}, {"member": "β-Si₃N₄(0001) with 6.0 F and 6.0 NH per nm²", "note": "0.7 per nm²; hydrogen-bonded; in r²SCAN+rVV10 its class is unchecked against measurements; in CCSD(T) its class is unchecked against measurements", "CCSD(T)-corrected": -0.58, "RPA+rSE": -0.59, "RPA": -0.51, "r²SCAN+rVV10": -0.66, "rev-vdW-DF2": -0.58, "RPBE-D3": -0.6, "HSE06-D3": -0.7, "ωB97M-V": -0.69}, {"member": "β-Si₃N₄(0001) with 6.0 NH₂ and 6.0 NH per nm²", "note": "0.7 per nm²; hydrogen-bonded; in r²SCAN+rVV10 its class is unchecked against measurements; in CCSD(T) its class is unchecked against measurements", "CCSD(T)-corrected": -0.56, "RPA+rSE": -0.6, "RPA": -0.49, "r²SCAN+rVV10": -0.67, "rev-vdW-DF2": -0.58, "RPBE-D3": -0.69, "HSE06-D3": -0.71, "ωB97M-V": -0.67}, {"member": "β-Si₃N₄(0001) with 6.0 OH and 6.0 NH per nm²", "note": "0.7 per nm²; hydrogen-bonded; counted from a metastable form of the clean slab; in r²SCAN+rVV10 its class is unchecked against measurements; in CCSD(T) its class is unchecked against measurements; a value beyond DFT has a doubt", "CCSD(T)-corrected": -0.66, "RPA+rSE": -0.69, "RPA": -0.61, "r²SCAN+rVV10": -0.78, "rev-vdW-DF2": -0.69, "RPBE-D3": -0.72, "HSE06-D3": -0.83, "ωB97M-V": -0.8}], "agreement": {"margin": 0.05, "all methods": {"on_each_member's_sign": {"agree": 4, "disagree": 0}, "on_each_pair's_order": {"agree": 4, "disagree": 0, "too_close_to_tell": 2}}, "RPA+rSE against CCSD(T)-corrected": {"on_each_member's_sign": {"agree": 4, "disagree": 0}, "on_each_pair's_order": {"agree": 5, "disagree": 0, "too_close_to_tell": 1}, "mean_difference": 0.015, "mean_absolute_difference_as_percent_of_the_mean_size": 3.6, "mean_absolute_difference_in_changes_between_members_as_percent_of_their_mean_size": 4.9}, "RPA against CCSD(T)-corrected": {"on_each_member's_sign": {"agree": 4, "disagree": 0}, "on_each_pair's_order": {"agree": 5, "disagree": 0, "too_close_to_tell": 1}, "mean_difference": 0.08, "mean_absolute_difference_as_percent_of_the_mean_size": 5.2, "mean_absolute_difference_in_changes_between_members_as_percent_of_their_mean_size": 2.1}, "r²SCAN+rVV10 against CCSD(T)-corrected": {"on_each_member's_sign": {"agree": 4, "disagree": 0}, "on_each_pair's_order": {"agree": 5, "disagree": 0, "too_close_to_tell": 1}, "mean_difference": -0.04, "mean_absolute_difference_as_percent_of_the_mean_size": 7.5, "mean_absolute_difference_in_changes_between_members_as_percent_of_their_mean_size": 7.4}, "rev-vdW-DF2 against CCSD(T)-corrected": {"on_each_member's_sign": {"agree": 4, "disagree": 0}, "on_each_pair's_order": {"agree": 5, "disagree": 0, "too_close_to_tell": 1}, "mean_difference": 0.112, "mean_absolute_difference_as_percent_of_the_mean_size": 9.0, "mean_absolute_difference_in_changes_between_members_as_percent_of_their_mean_size": 14.2}, "RPBE-D3 against CCSD(T)-corrected": {"on_each_member's_sign": {"agree": 4, "disagree": 0}, "on_each_pair's_order": {"agree": 4, "disagree": 0, "too_close_to_tell": 2}, "mean_difference": 0.192, "mean_absolute_difference_as_percent_of_the_mean_size": 19.5, "mean_absolute_difference_in_changes_between_members_as_percent_of_their_mean_size": 29.7}, "HSE06-D3 against CCSD(T)-corrected": {"on_each_member's_sign": {"agree": 4, "disagree": 0}, "on_each_pair's_order": {"agree": 5, "disagree": 0, "too_close_to_tell": 1}, "mean_difference": -0.215, "mean_absolute_difference_as_percent_of_the_mean_size": 14.1, "mean_absolute_difference_in_changes_between_members_as_percent_of_their_mean_size": 8.1}, "ωB97M-V against CCSD(T)-corrected": {"on_each_member's_sign": {"agree": 4, "disagree": 0}, "on_each_pair's_order": {"agree": 5, "disagree": 0, "too_close_to_tell": 1}, "mean_difference": -0.14, "mean_absolute_difference_as_percent_of_the_mean_size": 9.2, "mean_absolute_difference_in_changes_between_members_as_percent_of_their_mean_size": 2.6}}}]}